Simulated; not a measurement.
{"formula": "Rb2SnW3O12", "space_group": "C2", "property": "Bader charges", "method": {"name": "r²SCAN, with Bader's analysis of the density", "program": "our DFT code", "known_error": "In our tests on over 100 crystals, our DFT code's and VASP's mean charges of an element differed by 0.01 e in the median, and by about 0.3 e at most, in perchlorates, where our DFT code's match a calculation with all the electrons."}, "notes": ["Sites are numbered by element in the order of the structure's list, and are given only where an element's atoms differ by 0.05 e or more.", "A Bader charge is not an oxidation state: in a salt it's usually smaller, and in an alloy it also counts how the atoms share the space.", "Our own script averages the atoms' charges, and gives any maximum of the density on a bond between two like atoms of a non-metal or metalloid to those atoms.", "The values leave out spin–orbit coupling.", "The remaining notes are on the crystal's structure and ground state.", "In a wide-gap oxide of Ti, V, Nb, Ta, Mo or W, the gap in r²SCAN is typically 0 to 15% below the measured edge of absorption, by our tests."], "structure": {"cell": {"a": 12.47, "b": 7.462, "c": 7.269, "beta": 124.11}, "sites": [["Rb", "4c", 0.1359, 0, 0.382], ["Sn", "2a", 0, 0.4358, 0], ["W", "2b", 0, 0.4799, 0.5], ["W", "4c", 0.2484, 0.2257, 0.9803], ["O", "4c", 0.0671, 0.4354, 0.3297], ["O", "4c", 0.1231, 0.6362, 0.6906], ["O", "4c", 0.1273, 0.2683, 0.6896], ["O", "4c", 0.1306, 0.6317, 0.0653], ["O", "4c", 0.1324, 0.2407, 0.0671], ["O", "4c", 0.1876, 0.948, 0.9395]], "relaxed_in": "r²SCAN", "starting_structure": "a guess, made by putting other elements into another crystal's structure, and relaxing or resizing it with learned potentials"}, "values": {"mean_charges_e": {"Rb": 0.92, "Sn": 2.66, "W": 3.14, "O": -1.16}, "charges_of_unlike_sites_e": {"O1": -1.2, "O2": -1.13, "O3": -1.14, "O4": -1.18, "O5": -1.21, "O6": -1.11}, "mean_basin_volumes_Å3": {"Rb": 29.5, "Sn": 9.6, "W": 8.9, "O": 15.2}}, "ground_state": {"method": "r²SCAN", "program": "our DFT code", "energy_above_hull_meV_per_atom": 0, "magnetic_order": "none"}, "run_times": {"this_property": ["Our DFT code, r²SCAN single point with Bader charges (18 atoms, 5×5×5 k-mesh): 18 s on 16 vCPUs (Intel Xeon)."]}}